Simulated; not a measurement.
{"reaction": "Ta((CH3)3CN)(N(CH3)2)3 + CH3 → Ta(CH3C(CH2)(CH3)N)(N(CH3)2)3 + CH4", "what": "Abstraction in the gas: CH3 takes H from C.", "abbreviations": {"(CH3)3CN": "tert-butylimido, bound by N"}, "about": "One reaction of two uncharged molecules in the gas. The first is a precursor for atomic layer or chemical vapour deposition, a fragment of one or the product of its earlier exchanges, and the other a co-reactant, etchant, by-product or radical that it may meet. Such reactions run where doses overlap, and are only analogues of those on a surface. The reaction was listed by rule, so the same pair may react faster in another way, and its molecules may never have been made. Each is taken as a monomer, though some, such as BH3 and many of Al's, dimerise. Formulas show which atoms are joined, and no multiple bonds.", "method": {"program": "PySCF 2.15.1, in Gaussian basis sets with density fitting. Elements beyond Kr have scalar-relativistic core potentials, and lighter ones no relativity.", "search": "The learned potential OrbMol-v2 searched each molecule's shapes, conformers and spins. It sought the path from random guesses with the bonds half made, and by drawing the free molecules together, and followed each saddle down on both sides. Isomers of one complex are taken to interconvert freely.", "structures": "The lowest few forms of each molecule and the lowest path's saddles were relaxed in ωB97X-D3(BJ), in def2-TZVP with def2-SVP on C and H. So were that path's intermediates, and the reactants' complex and the deepest one where the potential binds them by over 34 kJ/mol, in one whole spin. That functional also gave the harmonic vibrations (by finite differences), the dipoles, the Mayer bond orders and the Hirshfeld charges, whose free atoms are spherical, spin-restricted Hartree–Fock ones.", "energies": "Single points on those structures in def2-TZVPD, with no counterpoise correction. ωB97M-V is the main method, and each molecule has the spin that is lowest in it. Open shells are unrestricted, and so is a singlet saddle, pair's complex or molecule with a partly filled d shell, where ωB97X-D3(BJ) finds that lower. Those states were tested for stability only in that functional, from which the others start. The d⁰ molecules of Cr, Ru and Os were tested too, unless a doubt says otherwise, but are taken as open shells only where all four functionals prefer that by 8 kJ/mol or more, since exact exchange favours it. Other singlet molecules are restricted and untested. r²SCAN has no exact exchange, and usually puts barriers too low. Spin–orbit coupling is left out, but for the levels of free O, OH and halogen atoms, which are from separate first-order PBE0 runs in our DFT code.", "thermal_terms": "Ideal gases at 1 bar, of rigid rotors with unscaled harmonic vibrations, each in one conformer. The entropy of modes under about 100 cm⁻¹ is damped by Grimme's formula. All the methods share these terms.", "rates": "Transition-state theory from the free reactants over each saddle, with Eckart's tunnelling. That is in series with their meeting, as hard spheres 5 Å across, and with the products' parting, by detailed balance with such a meeting (or for a single product, with its falling apart at kT/h). They're forward rates, in the limit of high pressure, with any complex in a steady state. An error of 10 kJ/mol changes one eightfold at 300 °C. The shared entropies' error can be tenfold too, and isn't in the spread."}, "known_errors": ["Against measurements on small molecules, ωB97M-V missed three of our five marks. Its reaction enthalpies are off by 7 kJ/mol on average (8%) in 27 cases with no transition metal, which passed, and by 20 (24%) in 14 with one, which missed. Its 16 rates of abstraction are off threefold on average, which passed. Its 12 other rates are off twentyfold, and their changes between like cases by 106%, which missed. The worst are its only two of transition metals: Ti(NMe2)4 with NH3 is ten million times too slow, for no known reason, and Fe(CO)4 with H2, which changes spin, 20,000 times too fast. Its 20 activation energies are off by 7 kJ/mol (42%), which missed. In that order CCSD(T), which lacks that Ti case, is off by 6%, 16%, elevenfold, eightfold and 21%. Four more cases have no calculated rate. Nearly all the rates are of silanes and germanes, and none is of Mo, W, Ru, Rh or Ir, nor of an exchange between centres, a silylation, an addition to an oxo or a transfer of O.", "In 47 random cases with a rate, most of them small, a separate search from other random starts gave one over ten times higher in 1 (2%), by 300,000 times, and over ten times lower in 2.", "DFT refines only the potential's lowest saddle for a stage, unless that fails. "], "molecules": {"Ta((CH3)3CN)(N(CH3)2)3": {"spin": "singlet", "reacting_bonds": ["C–H 1.10 Å, order 0.96"], "charges_e": ["Ta +0.67", "C -0.12"], "dipole_D": 1.52, "symmetry_number": 3}, "CH3": {"spin": "doublet", "dipole_D": 0.0, "symmetry_number": 6}, "Ta(CH3C(CH2)(CH3)N)(N(CH3)2)3": {"spin": "doublet", "charges_e": ["Ta +0.67"], "dipole_D": 1.9, "symmetry_number": 1}, "CH4": {"spin": "singlet", "reacting_bonds": ["C–H 1.10 Å, order 1.00"], "dipole_D": 0.0, "symmetry_number": 12}}, "reaction_enthalpy_at_298_K_kJ_mol": {"ωB97M-V": -8.3, "PW6B95-D3(BJ)": -12.9, "PBE0-D3(BJ)": -11.8, "r²SCAN-D4": -12.2, "range": "4.6 kJ/mol, 41% of their mean size", "signs": "agree"}, "of_which_zero_point_kJ_mol": 1.1, "reaction_entropy_at_298_K_J_mol_K": 11.2, "ωB97M-V_reaction_free_energy_at_1_bar_kJ_mol": {"100 °C": -12.5, "200 °C": -13.5, "300 °C": -14.5, "400 °C": -15.5}, "paths": [{"whole_spin": "doublet", "tries": 224, "path": "The lowest found. A lower one may exist.", "stages": [{"saddle_between": "the reactants' complex and the products' complex, by descents on the potential, whose saddle is like this one", "imaginary_mode_cm-1": "1842i", "enthalpy_over_the_free_reactants_at_298_K_kJ_mol": {"ωB97M-V": 53.3, "PW6B95-D3(BJ)": 44.3, "PBE0-D3(BJ)": 39.2, "r²SCAN-D4": 39.3, "range": "14.1 kJ/mol, 32% of their mean size", "signs": "agree"}, "of_which_zero_point_kJ_mol": -3.6, "entropy_at_298_K_J_mol_K": -127.7, "parting": ["C–H 1.33 Å, order 0.52"], "forming": ["C–H 1.36 Å, order 0.54"], "charge_on_the_first_reactants_atoms_e": 0.03, "spin_on_them": 0.52, "structure_Å": "Ta 0.00 0.00 0.00; C -1.16 3.91 -0.31; H -1.88 4.73 -0.48; H -0.44 3.90 -1.14; H -0.61 4.12 0.62; C -1.88 2.56 -0.20; C -2.63 2.25 -1.49; H -3.10 1.26 -1.50; H -1.71 2.16 -2.45; H -3.31 3.05 -1.83; C -2.89 2.60 0.97; H -3.39 1.63 1.08; H -3.65 3.38 0.81; H -2.36 2.82 1.91; N -0.92 1.52 0.06; C 2.41 1.74 -1.00; H 1.66 2.53 -0.87; H 3.27 1.96 -0.34; H 2.78 1.76 -2.04; N 1.82 0.45 -0.68; C 2.76 -0.65 -0.80; H 2.27 -1.61 -0.57; H 3.62 -0.54 -0.11; H 3.16 -0.73 -1.83; C -0.59 -0.19 3.06; H -1.08 0.77 2.84; H -1.34 -0.86 3.52; H 0.20 -0.01 3.82; N -0.05 -0.76 1.85; C 0.60 -2.04 2.08; H 1.46 -1.95 2.76; H -0.10 -2.77 2.51; H 0.97 -2.47 1.13; C -2.00 -2.09 -0.87; H -2.87 -1.72 -1.44; H -1.91 -3.18 -1.07; H -2.21 -1.97 0.20; N -0.78 -1.39 -1.23; C -0.45 -1.53 -2.64; H -0.29 -2.60 -2.91; H -1.26 -1.14 -3.29; H 0.47 -0.98 -2.88; C -0.74 2.06 -3.40; H 0.14 1.68 -2.87; H -0.60 3.07 -3.80; H -1.13 1.36 -4.15"}], "lowest_complexes_found": [{"what": "the reactants' complex", "enthalpy_over_the_free_reactants_at_298_K_kJ_mol": {"ωB97M-V": -5.0, "PW6B95-D3(BJ)": -6.3, "PBE0-D3(BJ)": -5.2, "r²SCAN-D4": -4.4, "range": "1.9 kJ/mol, of values near zero", "signs": "agree"}, "entropy_at_298_K_J_mol_K": -90.9, "parting": ["C–H 1.10 Å, order 0.96"], "forming": ["C–H 3.63 Å, order 0.00"], "charge_on_the_first_reactants_atoms_e": -0.01, "spin_on_them": 0.04}]}], "rates": {"°C": [100, 200, 300, 400], "log10_rate_constant_cm3_per_molecule_and_s": {"ωB97M-V": [-19.5, -18.3, -17.4, -16.7], "PW6B95-D3(BJ)": [-18.3, -17.3, -16.6, -16.0], "PBE0-D3(BJ)": [-17.6, -16.7, -16.1, -15.6], "r²SCAN-D4": [-17.6, -16.8, -16.1, -15.6], "range": [1.9, 1.6, 1.3, 1.1]}, "ωB97M-V_log10_chance_per_collision": [-10.2, -9.1, -8.2, -7.6], "ωB97M-V_limited_at_300_°C_by": "a saddle", "ωB97M-V_tunnelling_factor_at_the_highest_saddle": [14.0, 4.6, 2.7, 2.0]}, "run_times": ["search over shapes, conformers and spins, with the learned potential OrbMol-v2, 2 runs (41 to 42 atoms): 186 to 234 s each on 16 vCPUs (AMD EPYC).", "ωB97X-D3(BJ) relaxations and vibrations, and single points in four functionals, in PySCF, 2 runs (41 to 42 atoms): 6,239 to 6,271 s each on 32 vCPUs (AMD EPYC).", "search over shapes, conformers and spins, with the learned potential OrbMol-v2, 2 runs (4 to 5 atoms): 9 to 13 s each on 4 vCPUs (AMD EPYC, Intel Xeon).", "ωB97X-D3(BJ) relaxations and vibrations, and single points in four functionals, in PySCF, 2 runs (4 to 5 atoms): 15 to 17 s each on 4 vCPUs (AMD EPYC).", "search for a reaction's path, with the learned potential OrbMol-v2 (46 atoms): 3,033 s on 16 vCPUs (AMD EPYC).", "ωB97X-D3(BJ) saddle search and vibrations, and single points in four functionals, in PySCF (46 atoms): 14,556 s on 32 vCPUs (AMD EPYC).", "ωB97X-D3(BJ) relaxation of a complex, its vibrations, and single points in four functionals, in PySCF (46 atoms): 12,422 s on 32 vCPUs (AMD EPYC).", "search for a reaction's path, with the learned potential OrbMol-v2 (46 atoms): 1,205 s on 32 vCPUs (Intel Xeon)."]}